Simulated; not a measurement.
{"series": "Pairs of a vacancy of Ga with a defect on a site of As in zinc-blende GaAs, at the charge 0", "what_changes": "the partner", "about": "These values are gathered from the members' own records, and the series may have further members that aren't given here. A pair of members is compared in the methods that have both. The methods disagree on it if two put it in opposite orders, each by more than any stated margin, and it's otherwise too close to tell if one is within that margin. Signs are counted likewise. A percentage is null where the mean size is within the margin. Agreement between methods doesn't show that they're right.", "quantities": [{"quantity": "the relaxation volume, in Å³", "methods_and_checks": ["Plane-wave PAW DFT, from supercells' stresses, with each method on its own lattice. Against measurements, and as a share of their mean size, HSE06 missed the volumes of 12 dopants in Si, Ge, GaAs and diamond by 20% on average, the pressure shifts of 16 levels in Si, Ge, GaAs and InP by 19%, and the traceless dipoles of 6 defects in Si and diamond by 26%, with every clear sign right. Most of those levels' shifts are largely the band's own. No other host was checked, and so no oxide or nitride."], "members": [{"member": "O on a site of As", "HSE06": -28.5, "DD-r²SCAN": -28.0, "r²SCAN": -29.0}, {"member": "S on a site of As", "HSE06": -14.1, "DD-r²SCAN": -14.0, "r²SCAN": -15.1}, {"member": "Se on a site of As", "HSE06": -10.1, "DD-r²SCAN": -10.0, "r²SCAN": -11.0}, {"member": "Te on a site of As", "HSE06": -1.6, "DD-r²SCAN": -2.0, "r²SCAN": -3.3}, {"member": "a vacancy of As", "HSE06": 0.8, "DD-r²SCAN": 0.6, "r²SCAN": 0.3}], "agreement": {"margin": 0.7, "all methods": {"on_each_member's_sign": {"agree": 4, "disagree": 0, "too_close_to_tell": 1}, "on_each_pair's_order": {"agree": 10, "disagree": 0}}, "DD-r²SCAN against HSE06": {"on_each_member's_sign": {"agree": 4, "disagree": 0, "too_close_to_tell": 1}, "on_each_pair's_order": {"agree": 10, "disagree": 0}, "mean_difference": 0.02, "mean_absolute_difference_as_percent_of_the_mean_size": 2.4, "mean_absolute_difference_in_changes_between_members_as_percent_of_their_mean_size": 3.0}, "r²SCAN against HSE06": {"on_each_member's_sign": {"agree": 4, "disagree": 0, "too_close_to_tell": 1}, "on_each_pair's_order": {"agree": 10, "disagree": 0}, "mean_difference": -0.92, "mean_absolute_difference_as_percent_of_the_mean_size": 8.3, "mean_absolute_difference_in_changes_between_members_as_percent_of_their_mean_size": 4.1}}}]}